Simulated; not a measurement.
{"formula": "Ba3Y2ReO9", "space_group": "P-3m1", "property": "phonon spectrum", "method": {"name": "harmonic phonons by finite displacements in r²SCAN", "program": "Our DFT code for the forces and phonopy 4.13 for the interpolation, with our own scripts for the force constants and sums", "known_error": "In our tests of r²SCAN, 11 of 136 crystals with a measured structure had an imaginary mode, and in 7 crystals whose lowest mode was at 20i to 73i cm⁻¹, VASP's lay within 9 cm⁻¹ of it."}, "notes": ["The force constants are from frozen waves at 4 distinct wavevectors, on a superlattice that is at least 12 Å across.", "The electrons are smeared by 0.15 eV, which weakens any anomaly that comes from the Fermi surface.", "The zone's boundary is listed only where a wave doubles the cell.", "The k-points can move a metal's low modes far: in our tests a denser mesh raised one by half in one metal, and made a large imaginary one real in another.", "The spectrum is that of this magnetic state, and weak moments that the real metal lacks could hide an instability.", "The dispersion's lines are in the reciprocal axes of the conventional cell, and run from Γ up to the wave that doubles the primitive cell. A point with * is interpolated, which is least sure for the lowest branches, and can make a real mode imaginary.", "A negative frequency is an imaginary one.", "The values leave out spin–orbit coupling.", "The remaining notes are on the crystal's structure and ground state.", "Without a U, r²SCAN can turn an insulating oxide or halide with moments into a metal.", "The magnetic orders were compared without spin–orbit coupling, which is strong on Re, and can change which is lowest.", "r²SCAN can give a metal moments that are too large, or that the real one lacks, and can choose the wrong order."], "caution": "Some of these results are doubtful; see the notes after them.", "structure": {"cell": {"a": 6.036, "c": 7.334}, "sites": [["Ba", "1a", 0, 0, 0], ["Ba", "2d", "1/3", "2/3", 0.3153], ["Y", "2d", "1/3", "2/3", 0.8276], ["Re", "1b", 0, 0, 0.5], ["O", "3e", 0.5, 0, 0], ["O", "6i", 0.1519, 0.8481, 0.6474]], "relaxed_in": "r²SCAN", "starting_structure": "a guess, made by putting other elements into another crystal's structure, and relaxing or resizing it with learned potentials"}, "values": {"has_imaginary_modes": true, "most_imaginary_frequency_cm-1": -396, "most_imaginary_at": "L", "highest_frequency_cm-1": 809, "optical_frequencies_at_gamma_cm-1": [-85, 33, 33, 69, 76, 76, 78, 79, 79, 80, 80, 82, 89, 89, 90, 191, 191, 196, 199, 199, 212, 234, 234, 252, 259, 284, 284, 323, 323, 349, 359, 359, 372, 464, 464, 553, 553, 562, 589, 589, 761, 809], "frequencies_at_zone_boundary_cm-1": {"L": [-396, 48, 55, 64, 66, 67, 69, 72, 74, 80, 80, 90, 93, 94, 117, 122, 128, 152, 167, 170, 199, 201, 205, 208, 220, 236, 250, 251, 264, 293, 300, 301, 339, 360, 381, 398, 410, 467, 550, 558, 582, 589, 591, 694, 746], "M": [-394, -65, 57, 63, 65, 65, 68, 70, 73, 74, 86, 102, 112, 113, 117, 121, 128, 153, 162, 169, 203, 204, 207, 211, 225, 232, 233, 246, 271, 282, 283, 315, 337, 343, 358, 401, 401, 450, 554, 557, 570, 583, 590, 732, 736], "A": [-111, -94, -94, 50, 50, 63, 63, 75, 78, 78, 88, 89, 99, 99, 104, 107, 107, 128, 156, 177, 177, 208, 232, 232, 241, 241, 243, 243, 267, 284, 319, 319, 340, 367, 367, 385, 461, 461, 559, 559, 587, 587, 598, 726, 785]}, "dispersion_cm-1": {"(ζ, 0, 0)": {"ζ = 0": [-85, 0, 0, 0, 33, 33, 69, 76, 76, 78, 79, 79, 80, 80, 82, 89, 89, 90, 191, 191, 196, 199, 199, 212, 234, 234, 252, 259, 284, 284, 323, 323, 349, 359, 359, 372, 464, 464, 553, 553, 562, 589, 589, 761, 809], "ζ = 1/4*": [-150, -66, 35, 48, 66, 70, 70, 71, 72, 77, 81, 88, 93, 94, 103, 113, 116, 127, 135, 156, 180, 196, 219, 224, 237, 238, 247, 256, 270, 284, 293, 315, 332, 349, 370, 378, 391, 439, 555, 565, 570, 591, 599, 751, 760], "ζ = 1/2": [-394, -65, 57, 63, 65, 65, 68, 70, 73, 74, 86, 102, 112, 113, 117, 121, 128, 153, 162, 169, 203, 204, 207, 211, 225, 232, 233, 246, 271, 282, 283, 315, 337, 343, 358, 401, 401, 450, 554, 557, 570, 583, 590, 732, 736]}, "(ζ, ζ, 0)": {"ζ = 0": [-85, 0, 0, 0, 33, 33, 69, 76, 76, 78, 79, 79, 80, 80, 82, 89, 89, 90, 191, 191, 196, 199, 199, 212, 234, 234, 252, 259, 284, 284, 323, 323, 349, 359, 359, 372, 464, 464, 553, 553, 562, 589, 589, 761, 809], "ζ = 1/3*": [-237, -237, 52, 60, 60, 66, 68, 68, 74, 84, 85, 85, 90, 90, 119, 120, 120, 163, 176, 176, 190, 197, 197, 207, 217, 217, 248, 248, 254, 287, 318, 318, 331, 335, 342, 342, 407, 407, 552, 559, 559, 572, 584, 747, 747], "ζ = 1/2": [-394, -65, 57, 63, 65, 65, 68, 70, 73, 74, 86, 102, 112, 113, 117, 121, 128, 153, 162, 169, 203, 204, 207, 211, 225, 232, 233, 246, 271, 282, 283, 315, 337, 343, 358, 401, 401, 450, 554, 557, 570, 583, 590, 732, 736]}, "(0, 0, ζ)": {"ζ = 0": [-85, 0, 0, 0, 33, 33, 69, 76, 76, 78, 79, 79, 80, 80, 82, 89, 89, 90, 191, 191, 196, 199, 199, 212, 234, 234, 252, 259, 284, 284, 323, 323, 349, 359, 359, 372, 464, 464, 553, 553, 562, 589, 589, 761, 809], "ζ = 1/4*": [-101, -69, -69, 35, 35, 58, 67, 67, 77, 77, 79, 84, 89, 89, 91, 107, 107, 108, 181, 184, 184, 208, 208, 210, 239, 239, 263, 269, 269, 271, 320, 320, 339, 364, 364, 382, 463, 463, 556, 556, 576, 588, 588, 748, 795], "ζ = 1/2": [-111, -94, -94, 50, 50, 63, 63, 75, 78, 78, 88, 89, 99, 99, 104, 107, 107, 128, 156, 177, 177, 208, 232, 232, 241, 241, 243, 243, 267, 284, 319, 319, 340, 367, 367, 385, 461, 461, 559, 559, 587, 587, 598, 726, 785]}}, "density_of_states": {"bin_width_cm-1": 50, "percent_of_modes": [2, 22, 10, 10, 11, 7, 7, 7, 3, 0, 0, 10, 1, 0, 3, 2, 0], "percent_imaginary": 4.8}, "mean_frequency_cm-1": null, "zero_point_energy_meV_per_atom": null, "vibrational_entropy_J_per_K_mol_atoms": null, "isochoric_heat_capacity_J_per_K_mol_atoms": null}, "ground_state": {"method": "r²SCAN", "program": "our DFT code", "energy_above_hull_meV_per_atom": 6, "magnetic_order": "ferromagnetic", "kind_of_order_is_decided_in_this_method": false}, "notes_on_the_results": {"notes": ["The imaginary modes weren't calculated again with more k-points, although too few can make one where the bands are steep.", "There are imaginary modes at 4 of the 4 wavevectors that were calculated. The lowest calculated mode is 396i cm⁻¹ at L. It has 93% of its kinetic energy on O. O moves furthest. So in r²SCAN the crystal would distort at 0 K, but that functional can invent such a mode in a magnetic metal. In our test it gave a stable ferromagnet (hcp Co) a mode of about 250i cm⁻¹ in two codes, where PBEsol has a real one at 266 cm⁻¹.", "The sums over the modes don't count as values, since they need every mode to be real. With every imaginary mode, which is 4.8% of all, taken as a real one of the same size, the sums over the zone give a mean frequency of 257 cm⁻¹, a zero-point energy of 47.8 meV per atom, and at 298 K an entropy of 29.2 and a heat capacity of 21.2 J/(K·mol of atoms). The lowest gap in the spectrum runs from 468 to 550 cm⁻¹.", "It's calculated as a metal, without LO–TO splitting, so if the real crystal has a gap, the top of each band of modes may be too low.", "The forces are those of its calculated ferromagnetic order at 0 K.", "The remaining notes are on the crystal's structure and ground state.", "The magnetic order is undecided, since the lowest states are too close to rank with confidence.", "The Re ions lie on a symmetry axis and, by a rough count from the net moment, may have their d level partly filled. Uniform strains that split it led to no clearly lower state, but no run started from a Jahn–Teller distortion that alternates from ion to ion. So r²SCAN could have missed a gap that needs such a distortion, or an order of the orbitals or charges.", "Spin–orbit coupling takes the ground state's density of states at the Fermi level from 0.14 to 0.17 per eV per atom."]}, "run_times": {"this_property": ["Our DFT code, r²SCAN single point (15 atoms, 144 k-points, spin-polarised): 66 s on 4 vCPUs (Intel Xeon).", "Our DFT code, r²SCAN single point, 56 runs (spin-polarised): from 32 s (15 atoms, 144 k-points) to 3.3 min (30 atoms, 72 k-points) on 16 vCPUs, summing to 93 min.", "phonopy, phonon spectrum and thermal properties from given force constants (15 atoms): 3 s on 4 vCPUs (AMD EPYC).", "phonopy, phonon density of states from given force constants (15 atoms): 2 s on 4 vCPUs (AMD EPYC).", "phonopy, phonon dispersion from given force constants (15 atoms): 2 s on 4 vCPUs (AMD EPYC).", "Together these used 25 vCPU-hours."]}}